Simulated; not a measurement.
{"formula": "ScGaS3", "space_group": "Pnma", "property": "lattice thermal conductivity", "of": {"temperature_K": 600}, "method": {"name": "the phonons' Boltzmann equation with three-phonon, four-phonon and isotope scattering, and wave-like tunnelling between branches, on forces from r²SCAN", "program": "The DFT code, phono3py 4.13 and FourPhonon 1.3, with our own scripts for the force constants", "known_error": "In our test of r²SCAN near 300 K on 44 crystals that are bonded in three dimensions, it lay typically 13% above single crystals' measured values and 50% above polycrystals', and one in ten was off by a factor of 2."}, "notes": ["The crystal is taken as perfectly ordered, and any mixing of its elements on one kind of site, as in a solid solution, would usually lower the conductivity, and greatly if their masses differ widely.", "The conductivity is a mean over directions, for the perfect lattice as it is at 0 K, whether or not that survives to this temperature.", "The force constants were fitted to the forces in 70 randomly displaced supercells, with Born charges found by perturbation theory with r²SCAN.", "The strongest bonds set the cubic forces' share, which says little of a loosely held atom.", "The carriers' medians are weighted by the heat that each mode carries, and that of the free path needn't be the product of the other two. These medians follow whichever modes still carry the heat, so more scattering can raise them.", "The carriers' speed along a direction is only its part that way, and the figures that name no direction are of the mean.", "Branches are counted from the lowest at each wavevector.", "The phonons' mesh has 325 wavevectors, and a listed mode's share of the heat is that of all its equivalent wavevectors together. The modes nearest Γ also stand for the longer waves that the mesh misses, so their shares, and those of the lowest frequencies, depend on the mesh.", "Tunnelling between branches is in the conductivity, and is left out of the shares of the heat and of the medians.", "An element's sites are numbered in the order in which the structure lists them.", "Wavevectors q are in the reciprocal axes of the conventional cell.", "The remaining notes are on the crystal's structure and ground state.", "The gap in r²SCAN is typically 20 to 30% too narrow, by our tests."], "values": {"conductivity_W_per_m_K": 4.4, "conductivity_by_axis_W_per_m_K": {"a": 2.5, "b": 7.8, "c": 3.0}, "isotopically_pure_conductivity_W_per_m_K": 4.4, "conductivity_in_100_nm_grains_W_per_m_K": 2.9, "conductivity_by_axis_within_one_100_nm_grain_W_per_m_K": {"a": 1.4, "b": 5.4, "c": 1.7}, "frequency_below_which_heat_is_carried_in_100_nm_grains_cm-1": {"50%": 60, "90%": 143}, "percent_of_heat_by_the_lowest_three_branches_in_100_nm_grains": 44, "lattice_thermal_diffusivity_mm2_per_s": 2.5, "isochoric_heat_capacity_MJ_per_m3_K": 1.74, "heat_carriers": {"median_free_path_nm": 43, "median_speed_km_per_s": 2.5, "median_lifetime_ps": 16, "percent_of_heat_capacity_that_carries_half_the_heat": 0.94}, "heat_carriers_along_the_best_direction": {"median_speed_km_per_s": 2.2, "median_lifetime_ps": 11, "percent_of_heat_capacity_that_carries_half_the_heat": 1.2}, "heat_carriers_along_the_worst_direction": {"median_speed_km_per_s": 2.0, "median_lifetime_ps": 30, "percent_of_heat_capacity_that_carries_half_the_heat": 0.17}, "frequency_below_which_heat_is_carried_cm-1": {"50%": 47, "90%": 118}, "percent_of_heat_by_frequency_cm-1": {"0 to 20": 13, "20 to 40": 24, "40 to 60": 30, "60 to 80": 13, "80 to 100": 8, "100 to 120": 2, "120 to 140": 3, "140 to 160": 3, "over 160": 4}, "percent_of_heat_by_branch": {"1": 25, "2": 19, "3": 10, "4": 16, "5": 6, "6": 3, "7 to 60": 21}, "modes_that_carry_the_most_heat": [{"branch": 4, "at": "q = (0, 1/13, 1/5)", "equivalent_wavevectors": 4, "frequency_cm-1": 45, "speed_km_per_s": 5.3, "lifetime_ps": 30, "percent_of_heat": 3.7}, {"branch": 1, "at": "q = (0, 0, 1/5)", "equivalent_wavevectors": 2, "frequency_cm-1": 13, "speed_km_per_s": 2.4, "lifetime_ps": 300, "percent_of_heat": 3.4}, {"branch": 4, "at": "q = (0, 1/13, 0)", "equivalent_wavevectors": 2, "frequency_cm-1": 42, "speed_km_per_s": 5.7, "lifetime_ps": 34, "percent_of_heat": 3.2}, {"branch": 4, "at": "q = (1/5, 1/13, 1/5)", "equivalent_wavevectors": 8, "frequency_cm-1": 50, "speed_km_per_s": 4.3, "lifetime_ps": 16, "percent_of_heat": 2.3}, {"branch": 2, "at": "q = (1/5, 0, 0)", "equivalent_wavevectors": 2, "frequency_cm-1": 19, "speed_km_per_s": 2.8, "lifetime_ps": 100, "percent_of_heat": 2.2}, {"branch": 4, "at": "q = (1/5, 1/13, 0)", "equivalent_wavevectors": 4, "frequency_cm-1": 47, "speed_km_per_s": 5.1, "lifetime_ps": 19, "percent_of_heat": 2.2}, {"branch": 1, "at": "q = (0, 1/13, 0)", "equivalent_wavevectors": 2, "frequency_cm-1": 17, "speed_km_per_s": 2.7, "lifetime_ps": 110, "percent_of_heat": 2.1}, {"branch": 1, "at": "q = (1/5, 1/13, 1/5)", "equivalent_wavevectors": 8, "frequency_cm-1": 23, "speed_km_per_s": 2.4, "lifetime_ps": 45, "percent_of_heat": 2.0}], "heat_capacity_weighted_anharmonic_linewidth_percent_of_frequency": 2.8, "cubic_forces_at_classical_thermal_displacements_percent_of_harmonic": 26, "four_phonon_percent_of_heat_carrying_phonons_scattering": 12, "tunnelling_percent_of_conductivity": 5}, "structure": {"cell": {"a": 10.079, "b": 3.709, "c": 12.347}, "sites": [["Sc", "4c", 0.103, 0.25, 0.1149], ["Ga", "4c", 0.2689, 0.25, 0.7997], ["S", "4c", 0.0817, 0.25, 0.9017], ["S", "4c", 0.0995, 0.25, 0.3269], ["S", "4c", 0.2278, 0.25, 0.6181]], "relaxed_in": "r²SCAN", "starting_structure": "a guess, made by putting other elements into another crystal's structure, and relaxing or resizing it with learned potentials"}, "ground_state": {"method": "r²SCAN", "program": "dft", "energy_above_hull_meV_per_atom": 3, "magnetic_order": "none"}, "notes_on_the_results": {"notes": ["The conductivity would be 14% higher without four-phonon scattering, and 2% lower in the relaxation-time approximation.", "Our own correction for the longest sound waves, which phono3py's mesh samples poorly, gives 13% of the conductivity.", "The grains' walls are taken to scatter every phonon. The conductivity in grains includes 0.23 W/(m K) of tunnelling, which was calculated again with the walls' scattering added to the modes' widths. The values by axis within one grain include tunnelling.", "Tunnelling isn't calculated again for the mean values without four-phonon scattering and with one isotope of each element, but is held at 0.23 W/(m K).", "By the fitted force constants, the lowest optical mode at Γ is 31 cm⁻¹, with 44% of its kinetic energy on Ga, 41% on S (18% on S2 and 17% on S3) and 15% on Sc; and the lowest mode of the waves that double the cell, at q = (0, 0, 1/2), is 32 cm⁻¹, moving the atoms mostly along b, with 44% of its kinetic energy on S (16% on S2 and 15% on S3), 35% on Ga and 21% on Sc. Under 40 cm⁻¹ the fit can be off by tens of cm⁻¹, and can hide a weak instability. A mode can be low because its atoms are heavy, so these shares needn't show which atom is held most loosely.", "A separate calculation of its harmonic spectrum, by frozen waves, found no imaginary mode at its own wavevectors."]}, "run_times": {"this_property": ["Drawing of randomly displaced supercells: 1 s on 4 vCPUs (AMD EPYC).", "r²SCAN single point, 74 runs: from 9 s (60 atoms, 2×2×2 k-mesh) to 44 s (100 atoms, 2×2×2 k-mesh) on 16 vCPUs (AMD EPYC), summing to 28 min.", "r²SCAN DFPT permittivity and Born charges with their ground state (20 atoms, 40 k-points, further k-points of its own for the field's response): 42 s on 16 vCPUs (AMD EPYC).", "phono3py and FourPhonon, phonon Boltzmann transport with three-phonon scattering and randomly sampled four-phonon processes, after a fit of force constants to given forces (20 atoms, 325 three-phonon q-points): 2.9 min on 16 vCPUs (AMD EPYC).", "Together these used 8.5 vCPU-hours."]}}